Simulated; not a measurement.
{"conductor": "CoSi2 (fluorite)", "boundary": "Σ11 (113)[1-10] symmetric tilt boundary", "disorientation_deg": 50.5, "guest": "F as an interstitial", "method": "Landauer transmission from plane-wave DFT, on a structure relaxed in r²SCAN.", "no_result": [{"guests_per_nm2": 1.07, "no_result": "The Co that the guest pushes out lies near a grain's middle, where our script needs perfect crystal to join the leads."}], "run_times": ["r²SCAN relaxation between two leads, in the DFT code (121 atoms): 16 s on one H200.", "r²SCAN relaxation of a bicrystal and its third vector, in the DFT code (181 atoms): 148 s on 32 vCPUs (AMD EPYC).", "r²SCAN relaxation of a bicrystal and its third vector, in the DFT code (180 atoms): 11 s on one H200."]}